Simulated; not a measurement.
{"series": "Pairs of Sb on a site of Sn with a defect on a site of O in rutile SnO2, at the charge +1", "what_changes": "the partner", "about": "These values are gathered from the members' own records, and the series may have further members that aren't given here. A pair of members is compared in the methods that have both. The methods disagree on it if two put it in opposite orders, each by more than any stated margin, and it's otherwise too close to tell if one is within that margin. Signs are counted likewise. A percentage is null where the mean size is within the margin. Agreement between methods doesn't show that they're right.", "quantities": [{"quantity": "the relaxation volume with the Fermi level tied to the conduction band's edge, in Å³", "methods_and_checks": ["Plane-wave PAW DFT, from supercells' stresses, with each method on its own lattice. Against measurements, and as a share of their mean size, HSE06 missed the volumes of 12 dopants in Si, Ge, GaAs and diamond by 20% on average, the pressure shifts of 16 levels in Si, Ge, GaAs and InP by 19%, and the traceless dipoles of 6 defects in Si and diamond by 26%, with every clear sign right. Most of those levels' shifts are largely the band's own. No other host was checked, and so no oxide or nitride."], "members": [{"member": "N on a site of O", "HSE06": 8.7, "DD-r²SCAN": 8.5, "r²SCAN": 8.5}, {"member": "a vacancy of O", "HSE06": 10.0, "DD-r²SCAN": 8.7, "r²SCAN": 9.5}], "agreement": {"margin": 0.7, "all methods": {"on_each_member's_sign": {"agree": 2, "disagree": 0}, "on_each_pair's_order": {"agree": 0, "disagree": 0, "too_close_to_tell": 1}}, "DD-r²SCAN against HSE06": {"on_each_member's_sign": {"agree": 2, "disagree": 0}, "on_each_pair's_order": {"agree": 0, "disagree": 0, "too_close_to_tell": 1}, "mean_difference": -0.75, "mean_absolute_difference_as_percent_of_the_mean_size": 8.0, "mean_absolute_difference_in_changes_between_members_as_percent_of_their_mean_size": 84.6}, "r²SCAN against HSE06": {"on_each_member's_sign": {"agree": 2, "disagree": 0}, "on_each_pair's_order": {"agree": 1, "disagree": 0}, "mean_difference": -0.35, "mean_absolute_difference_as_percent_of_the_mean_size": 3.7, "mean_absolute_difference_in_changes_between_members_as_percent_of_their_mean_size": 23.1}}}]}